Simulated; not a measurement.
{"series": "Wet etching of Si(OH)F₂–OSiH₃ by H₃PO₄", "what_changes": "the number of explicit waters", "about": "These values are gathered from the members' own records, and the series may have further members that aren't given here. A pair of members is compared in the methods that have both. The methods disagree on it if two put it in opposite orders, each by more than any stated margin, and it's otherwise too close to tell if one is within that margin. Signs are counted likewise. A percentage is null where the mean size is within the margin. Agreement between methods doesn't show that they're right.", "quantities": [{"quantity": "the free-energy barrier at 25 °C, in kJ/mol, as the largest rise from the separate reactants, their complex or an intermediate", "methods_and_checks": ["Each cluster is a free molecule, whose name gives the bond that breaks after a dash, or as atoms 1 and 2 of its SMILES, and one step's rate isn't a film's etch rate. The functionals' values are def2-TZVPD single points by PySCF 2.15.1, in SMD water unless another continuum is named, on B3LYP-D4's structures, which a learned potential proposed, and with B3LYP-D4's vibrations. Any CCSD(T) is Psi4 1.11's DLPNO, with MP2's correction to the basis limit and ωB97M-V's solvation. The separate reactants are the cluster alone, and the etchant with its waters, each at 1 mol/L but for water, which is pure. Every method's barrier is along the path whose top is the lowest found by ωB97M-V, though it may start from a minimum beside that path, and every method's highest free energy is on that same path, which needn't be the lowest by the other methods. These calculations missed their check against measurements. ωB97M-V's barriers are 13 kJ/mol (17%) off on average for molecules in water, and order 49 of 53 clearly different pairs rightly, but its differences are about as far off as the measured ones are large. Against films' etch rates it's 27 kJ/mol (30%) off for Si, Ge and their compounds, and 44 (54%) too low for metals' oxides. It orders only 24 of 35 clear pairs of films rightly, and wrongly makes nitride faster than silica in dilute HF, and Ge slower than Si in H₂O₂."], "members": [{"member": "no further water molecules", "note": "Associative.", "ωB97M-V": 54.4, "PBE0-D3(BJ)": 53.9, "r²SCAN-D4": 51.4, "LC-ωPBE-D3(BJ)": 53.8, "CCSD(T)": 62.8, "ωB97M-V in C-PCM": 53.1}, {"member": "1 further water molecule", "note": "Associative.", "ωB97M-V": 52.7, "PBE0-D3(BJ)": 55.0, "r²SCAN-D4": 52.3, "LC-ωPBE-D3(BJ)": 54.4, "CCSD(T)": 60.8, "ωB97M-V in C-PCM": 59.9}, {"member": "2 further water molecules", "note": "Associative.", "ωB97M-V": 51.1, "PBE0-D3(BJ)": 49.3, "r²SCAN-D4": 45.4, "LC-ωPBE-D3(BJ)": 49.8, "ωB97M-V in C-PCM": 53.8}, {"member": "3 further water molecules", "note": "Associative.", "ωB97M-V": 48.3, "PBE0-D3(BJ)": 49.0, "r²SCAN-D4": 44.2, "LC-ωPBE-D3(BJ)": 50.7, "CCSD(T)": 58.6, "ωB97M-V in C-PCM": 52.4}, {"member": "4 further water molecules", "note": "Associative.", "ωB97M-V": 48.0, "PBE0-D3(BJ)": 49.3, "r²SCAN-D4": 43.9, "LC-ωPBE-D3(BJ)": 50.7, "ωB97M-V in C-PCM": 49.6}, {"member": "6 further water molecules", "note": "Associative.", "ωB97M-V": 57.3, "PBE0-D3(BJ)": 52.0, "r²SCAN-D4": 48.5, "LC-ωPBE-D3(BJ)": 53.6, "ωB97M-V in C-PCM": 71.6}], "agreement": {"margin": 4.0, "all methods": {"on_each_member's_sign": {"agree": 6, "disagree": 0}, "on_each_pair's_order": {"agree": 0, "disagree": 0, "too_close_to_tell": 15}}, "PBE0-D3(BJ) against ωB97M-V": {"on_each_member's_sign": {"agree": 6, "disagree": 0}, "on_each_pair's_order": {"agree": 4, "disagree": 0, "too_close_to_tell": 11}, "mean_difference": -0.55, "mean_absolute_difference_as_percent_of_the_mean_size": 3.8, "mean_absolute_difference_in_changes_between_members_as_percent_of_their_mean_size": 73.0}, "r²SCAN-D4 against ωB97M-V": {"on_each_member's_sign": {"agree": 6, "disagree": 0}, "on_each_pair's_order": {"agree": 6, "disagree": 0, "too_close_to_tell": 9}, "mean_difference": -4.35, "mean_absolute_difference_as_percent_of_the_mean_size": 8.4, "mean_absolute_difference_in_changes_between_members_as_percent_of_their_mean_size": 75.5}, "LC-ωPBE-D3(BJ) against ωB97M-V": {"on_each_member's_sign": {"agree": 6, "disagree": 0}, "on_each_pair's_order": {"agree": 0, "disagree": 0, "too_close_to_tell": 15}, "mean_difference": 0.2, "mean_absolute_difference_as_percent_of_the_mean_size": 4.0, "mean_absolute_difference_in_changes_between_members_as_percent_of_their_mean_size": 68.4}, "ωB97M-V in C-PCM against ωB97M-V": {"on_each_member's_sign": {"agree": 6, "disagree": 0}, "on_each_pair's_order": {"agree": 6, "disagree": 0, "too_close_to_tell": 9}, "mean_difference": 4.77, "mean_absolute_difference_as_percent_of_the_mean_size": 10.0, "mean_absolute_difference_in_changes_between_members_as_percent_of_their_mean_size": 144.9}, "CCSD(T) against ωB97M-V": {"on_each_member's_sign": {"agree": 3, "disagree": 0}, "on_each_pair's_order": {"agree": 1, "disagree": 0, "too_close_to_tell": 2}, "mean_difference": 8.93, "mean_absolute_difference_as_percent_of_the_mean_size": 17.2, "mean_absolute_difference_in_changes_between_members_as_percent_of_their_mean_size": 36.1}}}, {"quantity": "the path's highest free energy above the separate reactants at 25 °C, in kJ/mol", "methods_and_checks": ["Each cluster is a free molecule, whose name gives the bond that breaks after a dash, or as atoms 1 and 2 of its SMILES, and one step's rate isn't a film's etch rate. The functionals' values are def2-TZVPD single points by PySCF 2.15.1, in SMD water unless another continuum is named, on B3LYP-D4's structures, which a learned potential proposed, and with B3LYP-D4's vibrations. Any CCSD(T) is Psi4 1.11's DLPNO, with MP2's correction to the basis limit and ωB97M-V's solvation. The separate reactants are the cluster alone, and the etchant with its waters, each at 1 mol/L but for water, which is pure. Every method's barrier is along the path whose top is the lowest found by ωB97M-V, though it may start from a minimum beside that path, and every method's highest free energy is on that same path, which needn't be the lowest by the other methods. These calculations missed their check against measurements. ωB97M-V's barriers are 13 kJ/mol (17%) off on average for molecules in water, and order 49 of 53 clearly different pairs rightly, but its differences are about as far off as the measured ones are large. Against films' etch rates it's 27 kJ/mol (30%) off for Si, Ge and their compounds, and 44 (54%) too low for metals' oxides. It orders only 24 of 35 clear pairs of films rightly, and wrongly makes nitride faster than silica in dilute HF, and Ge slower than Si in H₂O₂."], "members": [{"member": "no further water molecules", "ωB97M-V": 54.4, "PBE0-D3(BJ)": 53.9, "r²SCAN-D4": 51.4, "LC-ωPBE-D3(BJ)": 53.8, "CCSD(T)": 62.8, "ωB97M-V in C-PCM": 53.1}, {"member": "1 further water molecule", "ωB97M-V": 52.7, "PBE0-D3(BJ)": 55.0, "r²SCAN-D4": 52.3, "LC-ωPBE-D3(BJ)": 54.4, "CCSD(T)": 60.8, "ωB97M-V in C-PCM": 59.9}, {"member": "2 further water molecules", "ωB97M-V": 51.1, "PBE0-D3(BJ)": 49.3, "r²SCAN-D4": 45.4, "LC-ωPBE-D3(BJ)": 49.8, "ωB97M-V in C-PCM": 53.8}, {"member": "3 further water molecules", "ωB97M-V": 48.3, "PBE0-D3(BJ)": 49.0, "r²SCAN-D4": 44.2, "LC-ωPBE-D3(BJ)": 50.7, "CCSD(T)": 58.6, "ωB97M-V in C-PCM": 52.4}, {"member": "4 further water molecules", "ωB97M-V": 48.0, "PBE0-D3(BJ)": 49.3, "r²SCAN-D4": 43.9, "LC-ωPBE-D3(BJ)": 50.7, "ωB97M-V in C-PCM": 49.6}, {"member": "6 further water molecules", "ωB97M-V": 57.3, "PBE0-D3(BJ)": 52.0, "r²SCAN-D4": 48.5, "LC-ωPBE-D3(BJ)": 53.6, "ωB97M-V in C-PCM": 71.6}], "agreement": {"margin": 4.0, "all methods": {"on_each_member's_sign": {"agree": 6, "disagree": 0}, "on_each_pair's_order": {"agree": 0, "disagree": 0, "too_close_to_tell": 15}}, "PBE0-D3(BJ) against ωB97M-V": {"on_each_member's_sign": {"agree": 6, "disagree": 0}, "on_each_pair's_order": {"agree": 4, "disagree": 0, "too_close_to_tell": 11}, "mean_difference": -0.55, "mean_absolute_difference_as_percent_of_the_mean_size": 3.8, "mean_absolute_difference_in_changes_between_members_as_percent_of_their_mean_size": 73.0}, "r²SCAN-D4 against ωB97M-V": {"on_each_member's_sign": {"agree": 6, "disagree": 0}, "on_each_pair's_order": {"agree": 6, "disagree": 0, "too_close_to_tell": 9}, "mean_difference": -4.35, "mean_absolute_difference_as_percent_of_the_mean_size": 8.4, "mean_absolute_difference_in_changes_between_members_as_percent_of_their_mean_size": 75.5}, "LC-ωPBE-D3(BJ) against ωB97M-V": {"on_each_member's_sign": {"agree": 6, "disagree": 0}, "on_each_pair's_order": {"agree": 0, "disagree": 0, "too_close_to_tell": 15}, "mean_difference": 0.2, "mean_absolute_difference_as_percent_of_the_mean_size": 4.0, "mean_absolute_difference_in_changes_between_members_as_percent_of_their_mean_size": 68.4}, "ωB97M-V in C-PCM against ωB97M-V": {"on_each_member's_sign": {"agree": 6, "disagree": 0}, "on_each_pair's_order": {"agree": 6, "disagree": 0, "too_close_to_tell": 9}, "mean_difference": 4.77, "mean_absolute_difference_as_percent_of_the_mean_size": 10.0, "mean_absolute_difference_in_changes_between_members_as_percent_of_their_mean_size": 144.9}, "CCSD(T) against ωB97M-V": {"on_each_member's_sign": {"agree": 3, "disagree": 0}, "on_each_pair's_order": {"agree": 1, "disagree": 0, "too_close_to_tell": 2}, "mean_difference": 8.93, "mean_absolute_difference_as_percent_of_the_mean_size": 17.2, "mean_absolute_difference_in_changes_between_members_as_percent_of_their_mean_size": 36.1}}}]}